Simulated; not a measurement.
{"title": "Ordered monolayers of R–NH₂ (R = 1H,1H,2H,2H-perfluorodecyl) on bare Re(0001)", "method": "Plane-wave PAW DFT in VASP 6.6.1, at 0 K with no vibrations. rev-vdW-DF2 relaxed the structures, and r²SCAN+rVV10, optB88-vdW and BEEF-vdW are single points on those. The three vdW-DFs use VASP's recommended PAW datasets at 500 eV, and r²SCAN+rVV10 harder ones at 600 eV. The single points have real-space projectors, a dipole correction and on a metal a finer mesh of k-points than the relaxations. Smearing is Gaussian, of 0.15 eV on a metal and otherwise 0.03, and energies are extrapolated to none. At each density, rigid molecules with extended chains were packed from random starts, the learned potential PET-MAD-S with D3 relaxed and varied the best of those, and DFT relaxed the lowest few. The free molecule is the lowest of up to four conformers, with its chain extended.", "known_errors": "This kind of calculation missed our marks against measured monolayers, each of which was compared at its measured density, or else at the one with the lowest energy per molecule. For 33 layers the change of work function was off by 0.5 to 0.6 eV (69 to 87%, by the functional), mostly too negative, which is about as poor as guessing one value. Only 8 of those were measured from a clean face, and there rev-vdW-DF2 was off by 0.4 eV (56%). The tilts of 22 were off by 23° (109%), mostly too large. The thicknesses of 13 were off by 18%, and the densities of 18 by 19%, both mostly too small. The energies are unchecked. A second, harder search of 55 random layers found a packing over 0.1 eV lower for 3 of them, by up to 0.3 eV (16%). It moved their changes of work function, which depend strongly on the packing, by about 0.14 eV (12%) on average, and by up to 1.6 eV. Finer k-points moved 16 layers' energies by at most 0.02 eV (0.3% on average). The layer is a perfect crystal with at most three molecules in its cell, on a flat face. So small a cell can space the heads unevenly, which overstates a layer's crowding. A real layer has disordered chains, domains and pinholes, and may rebuild the face, as thiolates do on Cu, Ag and Au by binding adatoms. The search started from the stated form of the head, with acidic protons free to move, so another form may be lower. No barrier to forming the layer, or to its falling apart, was calculated. The energies leave out the entropy that a gas loses on binding, and any solvent, so they don't by themselves say which density forms. ", "face": {"name": "bare Re(0001)", "made": "The slab was cut from the bulk crystal, with 4 atomic layers. The lowest 2 are held at the bulk's places. It keeps the lattice constants of r²SCAN+rVV10, and was relaxed again in each layer's own cell."}, "molecule": {"formula": "C₁₀H₆F₁₇N", "smiles": "NCCC(F)(F)C(F)(F)C(F)(F)C(F)(F)C(F)(F)C(F)(F)C(F)(F)C(F)(F)F", "R": "1H,1H,2H,2H-perfluorodecyl"}, "equation": "R–NH₂ → RNH₂*", "notation": "* marks what is on the face, and a negative energy is downhill from the clean face and the gas. A tilt is from the face's normal, and the thickness runs from the clean face's highest atom to each molecule's highest, both other than H, and is averaged over the cell's molecules. The change of work function is that of the vacuum level over the face, against that under the slab.", "layers": [{"molecules_per_nm²": 3.81, "area_per_molecule_Å²": 26.2, "molecules_in_the_cell": 1, "k_points": "9×9", "energy_of_the_equation_per_molecule_eV": {"rev-vdW-DF2": -1.69, "r²SCAN+rVV10": -2.0, "optB88-vdW": -2.17, "BEEF-vdW": -1.52}, "energy_per_area_in_rev-vdW-DF2_eV_per_nm²": -6.4, "change_of_work_function_eV": {"rev-vdW-DF2": -1.46, "r²SCAN+rVV10": -1.56, "optB88-vdW": -1.44, "BEEF-vdW": -1.37}, "work_function_of_the_clean_slab_eV": {"rev-vdW-DF2": 5.28, "r²SCAN+rVV10": 5.19, "optB88-vdW": 5.26, "BEEF-vdW": 5.24}, "tilt_of_each_tail_degrees": [21], "thickness_Å": 15.2, "gauche_bonds_within_the_cell's_tails": 0, "each_molecule's_bonds_to_the_face_Å": ["N–Re 2.30"], "packings_relaxed_with_the_potential": 71, "DFT's_other_packings_above_it_eV_per_molecule": [0.03, 0.05]}, {"molecules_per_nm²": 3.05, "area_per_molecule_Å²": 32.8, "molecules_in_the_cell": 1, "k_points": "6×9", "energy_of_the_equation_per_molecule_eV": {"rev-vdW-DF2": -1.68, "r²SCAN+rVV10": -2.04, "optB88-vdW": -2.17, "BEEF-vdW": -1.37}, "energy_per_area_in_rev-vdW-DF2_eV_per_nm²": -5.1, "change_of_work_function_eV": {"rev-vdW-DF2": -1.76, "r²SCAN+rVV10": -1.86, "optB88-vdW": -1.76, "BEEF-vdW": -1.69}, "work_function_of_the_clean_slab_eV": {"rev-vdW-DF2": 5.26, "r²SCAN+rVV10": 5.17, "optB88-vdW": 5.25, "BEEF-vdW": 5.23}, "tilt_of_each_tail_degrees": [43], "thickness_Å": 12.3, "gauche_bonds_within_the_cell's_tails": 1, "each_molecule's_bonds_to_the_face_Å": ["N–Re 2.34"], "packings_relaxed_with_the_potential": 80, "DFT's_other_packings_above_it_eV_per_molecule": [0.06, 0.06]}, {"molecules_per_nm²": 2.54, "area_per_molecule_Å²": 39.3, "molecules_in_the_cell": 1, "k_points": "6×8", "energy_of_the_equation_per_molecule_eV": {"rev-vdW-DF2": -1.86, "r²SCAN+rVV10": -2.12, "optB88-vdW": -2.29, "BEEF-vdW": -1.66}, "energy_per_area_in_rev-vdW-DF2_eV_per_nm²": -4.7, "change_of_work_function_eV": {"rev-vdW-DF2": -1.32, "r²SCAN+rVV10": -1.39, "optB88-vdW": -1.3, "BEEF-vdW": -1.23}, "work_function_of_the_clean_slab_eV": {"rev-vdW-DF2": 5.28, "r²SCAN+rVV10": 5.18, "optB88-vdW": 5.25, "BEEF-vdW": 5.22}, "tilt_of_each_tail_degrees": [52], "thickness_Å": 11.4, "gauche_bonds_within_the_cell's_tails": 0, "each_molecule's_bonds_to_the_face_Å": ["N–Re 2.30"], "packings_relaxed_with_the_potential": 79, "DFT's_other_packings_above_it_eV_per_molecule": [0.07]}], "between_the_densities": {"molecules_per_nm²_with_the_lowest_energy_per_molecule": {"rev-vdW-DF2": 2.54, "r²SCAN+rVV10": 2.54, "optB88-vdW": 2.54, "BEEF-vdW": 2.54}, "one_density_is_within_0.05_eV_of_the_lowest_in_every_method": true, "energy_of_each_added_molecule_eV": {"from 2.54 to 3.05 per nm²": {"rev-vdW-DF2": -0.8, "r²SCAN+rVV10": -1.6, "optB88-vdW": -1.6, "BEEF-vdW": 0.0}, "from 3.05 to 3.81 per nm²": {"rev-vdW-DF2": -1.7, "r²SCAN+rVV10": -1.8, "optB88-vdW": -2.2, "BEEF-vdW": -2.1}}, "note": "An added molecule's energy is a small difference between two layers, which magnifies their errors several times."}, "structure_of_one_layer": {"molecules_per_nm²": 3.05, "cell_Å": [[-5.503, -4.766, 0.0], [4.127, -2.383, 0.0], [0.0, 0.0, 42.0]], "atoms_Å": ["Re 0.00 -3.18 1.00 held", "Re 1.38 -3.97 3.23 held", "Re -0.02 -3.19 5.51", "Re 1.34 -4.01 7.63", "Re -2.75 -3.18 1.00 held", "Re -1.38 -3.97 3.23 held", "Re -2.78 -3.19 5.51", "Re -1.38 -3.96 7.62", "Re 1.38 -0.79 1.00 held", "Re 2.75 -1.59 3.23 held", "Re 1.37 -0.82 5.55", "Re 2.74 -1.60 7.77", "Re 2.75 -3.18 1.00 held", "Re 0.00 -1.59 3.23 held", "Re 2.73 -3.17 5.55", "Re -0.03 -1.61 7.62", "Re -1.38 -5.56 1.00 held", "Re -4.13 -3.97 3.23 held", "Re -1.41 -5.58 5.55", "Re -4.15 -3.98 7.63", "N 2.61 -1.67 10.11", "C 2.51 -0.45 10.95", "C 3.90 0.17 11.11", "C 3.94 1.60 11.61", "F 2.94 2.37 11.05", "F 5.15 2.17 11.21", "C 3.86 1.80 13.16", "F 2.59 1.44 13.56", "F 4.74 0.95 13.76", "C 4.14 3.26 13.66", "F 5.38 3.66 13.24", "F 3.22 4.08 13.07", "C 4.09 3.49 15.22", "F 2.83 3.26 15.66", "F 4.93 2.59 15.81", "C 4.55 4.94 15.64", "F 3.87 5.84 14.88", "F 5.88 5.07 15.39", "C 4.31 5.29 17.16", "F 4.86 4.31 17.93", "F 2.97 5.32 17.39", "C 4.91 6.67 17.59", "F 6.27 6.66 17.44", "F 4.39 7.64 16.78", "C 4.62 7.09 19.07", "F 5.21 6.24 19.94", "F 5.14 8.33 19.26", "F 3.30 7.13 19.33", "H 1.76 -2.23 10.22", "H 3.38 -2.28 10.43", "H 2.06 -0.69 11.93", "H 1.85 0.25 10.41", "H 4.54 -0.45 11.76", "H 4.39 0.20 10.11"]}, "run_times": ["rev-vdW-DF2 relaxation of a molecule in VASP, with the learned potential PET-MAD-S choosing the steps, 2 runs (34 atoms): 573 to 950 s each on 32 vCPUs (AMD EPYC, Intel Xeon).", "single points of a molecule in VASP, in rev-vdW-DF2, optB88-vdW, BEEF-vdW (34 atoms): 1,063 s on 32 vCPUs (AMD EPYC).", "single points of a molecule in VASP, in r²SCAN+rVV10 (34 atoms): 461 s on 32 vCPUs (AMD EPYC).", "search over packings with the learned potential PET-MAD-S and D3, 3 runs (50 to 58 atoms): 207 to 292 s each on 16 vCPUs (AMD EPYC, Intel Xeon).", "rev-vdW-DF2 relaxation in VASP, with the learned potential PET-MAD-S choosing the steps, 11 runs (16 to 50 atoms): 670 to 7,764 s each on 16 vCPUs (AMD EPYC, Intel Xeon).", "single points in VASP, in rev-vdW-DF2, optB88-vdW, BEEF-vdW, 6 runs (16 to 50 atoms): 2,708 to 5,748 s each on 16 vCPUs (AMD EPYC).", "single points in VASP, in r²SCAN+rVV10, 6 runs (16 to 58 atoms): 2,511 to 8,088 s each on 32 vCPUs (AMD EPYC).", "single points in VASP, in rev-vdW-DF2, with spin (50 atoms): 1,534 s on 16 vCPUs (AMD EPYC).", "rev-vdW-DF2 relaxation in VASP, with the learned potential PET-MAD-S choosing the steps, 6 runs (54 to 58 atoms): 2,343 to 7,062 s each on 32 vCPUs (AMD EPYC, Intel Xeon).", "single points in VASP, in rev-vdW-DF2, optB88-vdW, BEEF-vdW, 2 runs (54 to 58 atoms): 4,154 to 4,866 s each on 32 vCPUs (AMD EPYC).", "single points in VASP, in rev-vdW-DF2, with spin, 2 runs (54 to 58 atoms): 1,039 to 1,287 s each on 32 vCPUs (Intel Xeon)."]}